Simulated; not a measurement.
{"reaction": "ReF6 + H2O2 → Re(OOH)F5 + HF", "what": "Protolysis in the gas: the OOH of H2O2 takes the place of F on Re, and that leaves with its H.", "about": "One reaction of two uncharged molecules in the gas. The first is a precursor for atomic layer or chemical vapour deposition, a fragment of one or the product of its earlier exchanges, and the other a co-reactant, etchant, by-product or radical that it may meet. Such reactions run where doses overlap, and are only analogues of those on a surface. The reaction was listed by rule, so the same pair may react faster in another way, and its molecules may never have been made. Each is taken as a monomer, though some, such as BH3 and many of Al's, dimerise. Formulas show which atoms are joined, and no multiple bonds.", "method": {"program": "PySCF 2.15.1, in Gaussian basis sets with density fitting. Elements beyond Kr have scalar-relativistic core potentials, and lighter ones no relativity.", "search": "The learned potential OrbMol-v2 searched each molecule's shapes, conformers and spins. It sought the path from random guesses with the bonds half made, and by drawing the free molecules together, and followed each saddle down on both sides. Isomers of one complex are taken to interconvert freely.", "structures": "The lowest few forms of each molecule and the lowest path's saddles were relaxed in ωB97X-D3(BJ), in def2-TZVP with def2-SVP on C and H. So were that path's intermediates, and the reactants' complex and the deepest one where the potential binds them by over 34 kJ/mol, in one whole spin. That functional also gave the harmonic vibrations (by finite differences), the dipoles, the Mayer bond orders and the Hirshfeld charges, whose free atoms are spherical, spin-restricted Hartree–Fock ones.", "energies": "Single points on those structures in def2-TZVPD, with no counterpoise correction. ωB97M-V is the main method, and each molecule has the spin that is lowest in it. Open shells are unrestricted, and so is a singlet saddle, pair's complex or molecule with a partly filled d shell, where ωB97X-D3(BJ) finds that lower. Those states were tested for stability only in that functional, from which the others start. The d⁰ molecules of Cr, Ru and Os were tested too, unless a doubt says otherwise, but are taken as open shells only where all four functionals prefer that by 8 kJ/mol or more, since exact exchange favours it. Other singlet molecules are restricted and untested. r²SCAN has no exact exchange, and usually puts barriers too low. Spin–orbit coupling is left out, but for the levels of free O, OH and halogen atoms, which are from separate first-order PBE0 runs in our DFT code.", "CCSD(T)": "On restricted Hartree–Fock orbitals with a frozen core, in def2-TZVPP, plus MP2's change on going to def2-QZVPP. It isn't extrapolated to a complete basis. Transition metals' outer s and p shells, and the d shells of Ga to Br and In to I, are correlated in these valence bases with no counterpoise correction, which overbinds their saddles and complexes (by up to 26 kJ/mol, or 39%, in a few tests in MP2).", "thermal_terms": "Ideal gases at 1 bar, of rigid rotors with unscaled harmonic vibrations, each in one conformer. The entropy of modes under about 100 cm⁻¹ is damped by Grimme's formula. All the methods share these terms.", "rates": "Transition-state theory from the free reactants over each saddle, with Eckart's tunnelling. That is in series with their meeting, as hard spheres 5 Å across, and with the products' parting, by detailed balance with such a meeting (or for a single product, with its falling apart at kT/h). They're forward rates, in the limit of high pressure, with any complex in a steady state. An error of 10 kJ/mol changes one eightfold at 300 °C. The shared entropies' error can be tenfold too, and isn't in the spread."}, "known_errors": ["Against measurements on small molecules, ωB97M-V missed three of our five marks. Its reaction enthalpies are off by 7 kJ/mol on average (8%) in 27 cases with no transition metal, which passed, and by 20 (24%) in 14 with one, which missed. Its 16 rates of abstraction are off threefold on average, which passed. Its 12 other rates are off twentyfold, and their changes between like cases by 106%, which missed. The worst are its only two of transition metals: Ti(NMe2)4 with NH3 is ten million times too slow, for no known reason, and Fe(CO)4 with H2, which changes spin, 20,000 times too fast. Its 20 activation energies are off by 7 kJ/mol (42%), which missed. In that order CCSD(T), which lacks that Ti case, is off by 6%, 16%, elevenfold, eightfold and 21%. Four more cases have no calculated rate. Nearly all the rates are of silanes and germanes, and none is of Mo, W, Ru, Rh or Ir, nor of an exchange between centres, a silylation, an addition to an oxo or a transfer of O.", "In 47 random cases with a rate, most of them small, a separate search from other random starts gave one over ten times higher in 1 (2%), by 300,000 times, and over ten times lower in 2.", "DFT refines only the potential's lowest saddle for a stage, unless that fails. "], "molecules": {"ReF6": {"spin": "doublet", "reacting_bonds": ["Re–F 1.82 Å, order 1.07"], "charges_e": ["Re +0.92"], "dipole_D": 0.0, "symmetry_number": 24}, "H2O2": {"spin": "singlet", "reacting_bonds": ["H–O 0.97 Å, order 0.98"], "dipole_D": 1.85, "symmetry_number": 2}, "Re(OOH)F5": {"spin": "doublet", "reacting_bonds": ["Re–O 1.86 Å, order 1.19; summed over that group's 2 donor atoms, 1.30"], "charges_e": ["Re +0.86"], "dipole_D": 3.94, "symmetry_number": 1}, "HF": {"spin": "singlet", "reacting_bonds": ["H–F 0.93 Å, order 0.97"], "dipole_D": 1.9, "symmetry_number": 1}}, "reaction_enthalpy_at_298_K_kJ_mol": {"ωB97M-V": -18.2, "PW6B95-D3(BJ)": -27.2, "PBE0-D3(BJ)": -29.2, "r²SCAN-D4": -36.0, "CCSD(T)": -35.5, "range": "17.8 kJ/mol, 61% of their mean size", "signs": "agree"}, "of_which_zero_point_kJ_mol": -2.3, "reaction_entropy_at_298_K_J_mol_K": -11.0, "ωB97M-V_reaction_free_energy_at_1_bar_kJ_mol": {"100 °C": -13.9, "200 °C": -12.7, "300 °C": -11.6, "400 °C": -10.6}, "paths": [{"whole_spin": "doublet", "tries": 256, "path": "The lowest found. A lower one may exist.", "stages": [{"saddle_between": "the reactants' complex and the products' complex, by descents in DFT", "imaginary_mode_cm-1": "232i", "enthalpy_over_the_free_reactants_at_298_K_kJ_mol": {"ωB97M-V": 54.9, "PW6B95-D3(BJ)": 53.2, "PBE0-D3(BJ)": 52.2, "r²SCAN-D4": 35.9, "CCSD(T)": 49.5, "range": "19.0 kJ/mol, 39% of their mean size", "signs": "agree"}, "of_which_zero_point_kJ_mol": 3.9, "entropy_at_298_K_J_mol_K": -163.9, "parting": ["Re–F 2.23 Å, order 0.41", "H–O 1.37 Å, order 0.27"], "forming": ["Re–O 2.04 Å, order 0.77; summed over that group's 2 donor atoms, 0.85", "H–F 1.03 Å, order 0.68"], "charge_on_the_first_reactants_atoms_e": -0.1, "spin_on_them": 0.99, "structure_Å": "Re 0.00 0.00 0.00; F 0.19 0.89 -1.60; F -0.87 1.43 0.71; F -1.76 -0.42 -0.43; F 0.11 -1.68 -0.78; F -0.02 -0.81 1.66; F 1.47 1.39 0.92; O 2.44 -1.62 0.33; H 2.28 -2.23 -0.41; O 1.99 -0.41 -0.22; H 2.14 0.69 0.58"}], "lowest_complexes_found": [{"what": "the products' complex", "enthalpy_over_the_free_reactants_at_298_K_kJ_mol": {"ωB97M-V": -62.6, "PW6B95-D3(BJ)": -64.0, "PBE0-D3(BJ)": -65.9, "r²SCAN-D4": -73.2, "range": "10.6 kJ/mol, 16% of their mean size", "signs": "agree"}, "entropy_at_298_K_J_mol_K": -163.0, "parting": ["Re–F 3.53 Å, order 0.04", "H–O 2.97 Å, order 0.00"], "forming": ["Re–O 1.92 Å, order 0.99; summed over that group's 2 donor atoms, 1.52", "H–F 0.95 Å, order 0.88"], "other_bonds_between_the_two": ["F–H 1.60 Å, order 0.13"], "charge_on_the_first_reactants_atoms_e": -0.22, "spin_on_them": 0.97}]}], "rates": {"°C": [100, 200, 300, 400], "log10_rate_constant_cm3_per_molecule_and_s": {"ωB97M-V": [-22.7, -20.9, -19.7, -18.8], "PW6B95-D3(BJ)": [-22.4, -20.7, -19.5, -18.7], "PBE0-D3(BJ)": [-22.3, -20.6, -19.4, -18.6], "r²SCAN-D4": [-20.0, -18.8, -17.9, -17.3], "CCSD(T)": [-21.9, -20.3, -19.2, -18.4], "range": [2.7, 2.1, 1.8, 1.5]}, "ωB97M-V_log10_chance_per_collision": [-13.3, -11.5, -10.4, -9.5], "ωB97M-V_limited_at_300_°C_by": "a saddle", "ωB97M-V_tunnelling_factor_at_the_highest_saddle": [1.0, 1.0, 1.0, 1.0]}, "doubts": ["An open 5d shell has strong spin–orbit coupling, which is left out, and can move these energies by tens of kJ/mol."], "run_times": ["search over shapes, conformers and spins, with the learned potential OrbMol-v2, 4 runs (2 to 9 atoms): 12 to 36 s each on 4 vCPUs (AMD EPYC, Intel Xeon).", "ωB97X-D3(BJ) relaxations and vibrations, and single points in four functionals, in PySCF (7 atoms): 1,198 s on 16 vCPUs (AMD EPYC).", "ωB97X-D3(BJ) relaxations and vibrations, and single points in four functionals, in PySCF, 2 runs (2 to 4 atoms): 10 to 23 s each on 4 vCPUs (AMD EPYC).", "ωB97X-D3(BJ) relaxations and vibrations, and single points in four functionals, in PySCF (9 atoms): 3,402 s on 8 vCPUs (Intel Xeon).", "search for a reaction's path, with the learned potential OrbMol-v2, 2 runs (11 atoms): 351 to 568 s each on 16 vCPUs (AMD EPYC, Intel Xeon).", "ωB97X-D3(BJ) saddle search and vibrations, and single points in four functionals, in PySCF (11 atoms): 4,140 s on 16 vCPUs (AMD EPYC).", "ωB97X-D3(BJ) relaxation of a complex, its vibrations, and single points in four functionals, in PySCF (11 atoms): 1,380 s on 16 vCPUs (AMD EPYC).", "CCSD(T) in a triple-zeta basis, and MP2 in that and a quadruple-zeta one, in PySCF, 2 runs (9 to 11 atoms): 12,843 to 18,414 s each on 32 vCPUs (AMD EPYC).", "CCSD(T) in a triple-zeta basis, and MP2 in that and a quadruple-zeta one, in PySCF (7 atoms): 3,675 s on 16 vCPUs (AMD EPYC).", "CCSD(T) in a triple-zeta basis, and MP2 in that and a quadruple-zeta one, in PySCF, 2 runs (2 to 4 atoms): 4 to 10 s each on 4 vCPUs (AMD EPYC)."]}